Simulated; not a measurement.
{"formula": "Rb2K3AtO6", "space_group": "C2/m", "property": "band gap", "method": {"name": "HSE06, without phonons or spin–orbit coupling, but for the values that name the coupling", "program": "dft", "known_error": "In our tests on 150 semiconductors to which it gave 1 to 4 eV, HSE06 missed the measured gap by 0.3 eV on average, and was up to about 1 eV too narrow in ionic ones."}, "notes": ["The change that spin–orbit coupling makes to the gap is from HSE06 made self-consistent with it.", "In our tests on 16 gaps under 4 eV, HSE06 with the coupling was 0.2 eV narrower than measured on average, and it can be 1 eV narrower in an ionic crystal.", "Coordinates of k are in the reciprocal axes of the conventional cell.", "The remaining notes are on the crystal's structure and ground state.", "Nearly all the compounds of At from which the hull is built are copies of like elements' compounds, so a missing competing phase is likelier than usual.", "Spin–orbit coupling, left out unless a result names it, is strong in At. In our r²SCAN tests it raised four astatides' formation energies by 0.2 eV per At atom, lowered KAtF₄'s by as much, and narrowed the astatides' gaps by up to 0.9 eV."], "values": {"band_gap_eV": 2.63, "gap_type": "indirect", "valence_top_at": "zone-boundary point k = (0.5, 0.5, −0.5)", "conduction_bottom_at": "Γ", "least_direct_gap_eV": 2.67, "least_direct_gap_at": "Γ", "band_gap_with_spin_orbit_eV": 2.68, "least_direct_gap_with_spin_orbit_eV": 2.71}, "structure": {"cell": {"a": 6.577, "b": 11.229, "c": 6.577, "beta": 112.38}, "sites": [["Rb", "4g", 0, 0.3211, 0], ["K", "2a", 0, 0, 0], ["K", "4h", 0, 0.1653, 0.5], ["At", "2d", 0, 0.5, 0.5], ["O", "4i", 0.3188, 0, 0.6875], ["O", "8j", 0.198, 0.3725, 0.6952]], "relaxed_in": "r²SCAN", "starting_structure": "a guess, made by putting other elements into another crystal's structure, with its cell estimated from like compounds, by learned potentials and a fit to DFT's volumes"}, "ground_state": {"method": "r²SCAN", "program": "dft", "energy_above_hull_meV_per_atom": 0, "band_gap_eV": 1.54, "band_gap_with_spin_orbit_eV": 1.58, "magnetic_order": "none"}, "run_times": {"this_property": ["HSE06 single point with band energies, 2 runs (12 atoms): 17 s (3×3×3 k-mesh, bands at 1 k-point) and 30 s (40 k-points, bands at 3 k-points) on 16 vCPUs (Intel Xeon).", "HSE06+SOC single point with band energies (12 atoms, 3×3×3 k-mesh, bands at 1 k-point): 7.1 min on 16 vCPUs (Intel Xeon).", "Together these used 2.1 vCPU-hours."]}}